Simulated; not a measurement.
{"reaction": "Al(CH3)2Cl + CH3SH → Al(CH3S)(CH3)2 + HCl", "what": "Protolysis in the gas: the CH3S of CH3SH takes the place of Cl on Al, and that leaves with its H.", "about": "One reaction of two uncharged molecules in the gas. The first is a precursor for atomic layer or chemical vapour deposition, a fragment of one or the product of its earlier exchanges, and the other a co-reactant, etchant, by-product or radical that it may meet. Such reactions run where doses overlap, and are only analogues of those on a surface. The reaction was listed by rule, so the same pair may react faster in another way, and its molecules may never have been made. Each is taken as a monomer, though some, such as BH3 and many of Al's, dimerise. Formulas show which atoms are joined, and no multiple bonds.", "method": {"program": "PySCF 2.15.1, in Gaussian basis sets with density fitting. Elements beyond Kr have scalar-relativistic core potentials, and lighter ones no relativity.", "search": "The learned potential OrbMol-v2 searched each molecule's shapes, conformers and spins. It sought the path from random guesses with the bonds half made, and by drawing the free molecules together, and followed each saddle down on both sides. Isomers of one complex are taken to interconvert freely.", "structures": "The lowest few forms of each molecule and the lowest path's saddles were relaxed in ωB97X-D3(BJ), in def2-TZVP with def2-SVP on C and H. So were that path's intermediates, and the reactants' complex and the deepest one where the potential binds them by over 34 kJ/mol, in one whole spin. That functional also gave the harmonic vibrations (by finite differences), the dipoles, the Mayer bond orders and the Hirshfeld charges, whose free atoms are spherical, spin-restricted Hartree–Fock ones.", "energies": "Single points on those structures in def2-TZVPD, with no counterpoise correction. ωB97M-V is the main method, and each molecule has the spin that is lowest in it. Open shells are unrestricted, and so is a singlet saddle, pair's complex or molecule with a partly filled d shell, where ωB97X-D3(BJ) finds that lower. Those states were tested for stability only in that functional, from which the others start. The d⁰ molecules of Cr, Ru and Os were tested too, unless a doubt says otherwise, but are taken as open shells only where all four functionals prefer that by 8 kJ/mol or more, since exact exchange favours it. Other singlet molecules are restricted and untested. r²SCAN has no exact exchange, and usually puts barriers too low. Spin–orbit coupling is left out, but for the levels of free O, OH and halogen atoms, which are from separate first-order PBE0 runs in our DFT code.", "CCSD(T)": "On restricted Hartree–Fock orbitals with a frozen core, in def2-TZVPP, plus MP2's change on going to def2-QZVPP. It isn't extrapolated to a complete basis. Transition metals' outer s and p shells, and the d shells of Ga to Br and In to I, are correlated in these valence bases with no counterpoise correction, which overbinds their saddles and complexes (by up to 26 kJ/mol, or 39%, in a few tests in MP2).", "thermal_terms": "Ideal gases at 1 bar, of rigid rotors with unscaled harmonic vibrations, each in one conformer. The entropy of modes under about 100 cm⁻¹ is damped by Grimme's formula. All the methods share these terms.", "rates": "Transition-state theory from the free reactants over each saddle, with Eckart's tunnelling. That is in series with their meeting, as hard spheres 5 Å across, and with the products' parting, by detailed balance with such a meeting (or for a single product, with its falling apart at kT/h). They're forward rates, in the limit of high pressure, with any complex in a steady state. An error of 10 kJ/mol changes one eightfold at 300 °C. The shared entropies' error can be tenfold too, and isn't in the spread."}, "known_errors": ["Against measurements on small molecules, ωB97M-V missed three of our five marks. Its reaction enthalpies are off by 7 kJ/mol on average (8%) in 27 cases with no transition metal, which passed, and by 20 (24%) in 14 with one, which missed. Its 16 rates of abstraction are off threefold on average, which passed. Its 12 other rates are off twentyfold, and their changes between like cases by 106%, which missed. The worst are its only two of transition metals: Ti(NMe2)4 with NH3 is ten million times too slow, for no known reason, and Fe(CO)4 with H2, which changes spin, 20,000 times too fast. Its 20 activation energies are off by 7 kJ/mol (42%), which missed. In that order CCSD(T), which lacks that Ti case, is off by 6%, 16%, elevenfold, eightfold and 21%. Four more cases have no calculated rate. Nearly all the rates are of silanes and germanes, and none is of Mo, W, Ru, Rh or Ir, nor of an exchange between centres, a silylation, an addition to an oxo or a transfer of O.", "In 47 random cases with a rate, most of them small, a separate search from other random starts gave one over ten times higher in 1 (2%), by 300,000 times, and over ten times lower in 2.", "DFT refines only the potential's lowest saddle for a stage, unless that fails. "], "molecules": {"Al(CH3)2Cl": {"spin": "singlet", "reacting_bonds": ["Al–Cl 2.11 Å, order 1.14"], "charges_e": ["Al +0.58"], "dipole_D": 2.18, "symmetry_number": 2}, "CH3SH": {"spin": "singlet", "reacting_bonds": ["H–S 1.34 Å, order 0.98"], "dipole_D": 1.59, "symmetry_number": 1}, "Al(CH3S)(CH3)2": {"spin": "singlet", "reacting_bonds": ["Al–S 2.18 Å, order 1.20"], "charges_e": ["Al +0.52"], "dipole_D": 1.82, "symmetry_number": 1}, "HCl": {"spin": "singlet", "reacting_bonds": ["H–Cl 1.28 Å, order 0.99"], "dipole_D": 1.26, "symmetry_number": 1}}, "reaction_enthalpy_at_298_K_kJ_mol": {"ωB97M-V": 62.3, "PW6B95-D3(BJ)": 60.6, "PBE0-D3(BJ)": 57.8, "r²SCAN-D4": 60.6, "CCSD(T)": 59.0, "range": "4.5 kJ/mol, 7% of their mean size", "signs": "agree"}, "of_which_zero_point_kJ_mol": -3.8, "reaction_entropy_at_298_K_J_mol_K": -18.2, "ωB97M-V_reaction_free_energy_at_1_bar_kJ_mol": {"100 °C": 69.5, "200 °C": 71.7, "300 °C": 73.9, "400 °C": 76.1}, "paths": [{"whole_spin": "singlet", "tries": 64, "path": "The lowest found. A lower one may exist.", "stages": [{"no_barrier": "On the potential the free products can fall together into the reactants' complex with no barrier. ωB97X-D3(BJ) single points at 20 places on that approach, from +2 to -151 kJ/mol over those molecules in their lowest spins, show none over 4 kJ/mol, though one between two of them wouldn't show, and that functional and basis tend to bind more than ωB97M-V does."}], "lowest_complexes_found": [{"what": "the reactants' complex", "enthalpy_over_the_free_reactants_at_298_K_kJ_mol": {"ωB97M-V": -68.4, "PW6B95-D3(BJ)": -70.2, "PBE0-D3(BJ)": -74.8, "r²SCAN-D4": -73.2, "range": "6.4 kJ/mol, 9% of their mean size", "signs": "agree"}, "entropy_at_298_K_J_mol_K": -160.6, "parting": ["Al–Cl 2.16 Å, order 1.02", "H–S 1.34 Å, order 0.95"], "forming": ["Al–S 2.48 Å, order 0.47", "H–Cl 3.23 Å, order 0.00"], "charge_on_the_first_reactants_atoms_e": -0.3}]}], "rates": {"no_saddle": "The methods enter only by the reaction's free energy, so their agreement says nothing of the rate's error.", "°C": [100, 200, 300, 400], "log10_rate_constant_cm3_per_molecule_and_s": {"ωB97M-V": [-19.1, -17.2, -16.0, -15.2], "PW6B95-D3(BJ)": [-18.9, -17.1, -15.9, -15.0], "PBE0-D3(BJ)": [-18.5, -16.7, -15.6, -14.8], "r²SCAN-D4": [-18.9, -17.1, -15.9, -15.0], "CCSD(T)": [-18.6, -16.9, -15.7, -14.9], "range": [0.6, 0.5, 0.4, 0.4]}, "ωB97M-V_log10_chance_per_collision": [-9.7, -7.9, -6.7, -5.9], "ωB97M-V_limited_at_300_°C_by": "the products' parting, so this is only a ceiling, and the need to line up can make the real rate far lower"}, "run_times": ["search over shapes, conformers and spins, with the learned potential OrbMol-v2, 4 runs (2 to 14 atoms): 10 to 38 s each on 4 vCPUs (AMD EPYC, Intel Xeon).", "ωB97X-D3(BJ) relaxations and vibrations, and single points in four functionals, in PySCF, 3 runs (2 to 10 atoms): 8 to 141 s each on 4 vCPUs (AMD EPYC).", "ωB97X-D3(BJ) relaxations and vibrations, and single points in four functionals, in PySCF (14 atoms): 360 s on 8 vCPUs (AMD EPYC).", "search for a reaction's path, with the learned potential OrbMol-v2 (16 atoms): 345 s on 16 vCPUs (AMD EPYC).", "ωB97X-D3(BJ) single points along a path, in PySCF (16 atoms): 242 s on 8 vCPUs (AMD EPYC).", "ωB97X-D3(BJ) relaxation of a complex, its vibrations, and single points in four functionals, in PySCF (16 atoms): 811 s on 8 vCPUs (AMD EPYC).", "CCSD(T) in a triple-zeta basis, and MP2 in that and a quadruple-zeta one, in PySCF, 2 runs (10 to 14 atoms): 167 to 443 s each on 8 vCPUs (AMD EPYC).", "CCSD(T) in a triple-zeta basis, and MP2 in that and a quadruple-zeta one, in PySCF, 2 runs (2 to 6 atoms): 4 to 28 s each on 4 vCPUs (AMD EPYC)."]}